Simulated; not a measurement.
{"series": "Ordered monolayers: R–COOH → RCOO* + ½ H₂; bare tetragonal W₂N(001), of the β-Mo₂N type, with an N-rich top layer; 5.46 molecules per nm²", "what_changes": "the tail", "about": "These values are gathered from the members' own records, and the series may have further members that aren't given here. A pair of members is compared in the methods that have both. The methods disagree on it if two put it in opposite orders, each by more than any stated margin, and it's otherwise too close to tell if one is within that margin. Signs are counted likewise. A percentage is null where the mean size is within the margin. Agreement between methods doesn't show that they're right.", "quantities": [{"quantity": "the energy of the equation, per molecule, in eV", "methods_and_checks": ["Plane-wave PAW DFT in VASP 6.6.1, at 0 K with no vibrations. rev-vdW-DF2 relaxed the structures, and r²SCAN+rVV10, optB88-vdW and BEEF-vdW are single points on those. These calculations missed our marks against measured monolayers, as their changes of work function are off by 69 to 87%, mostly too negative, and their energies are unchecked. A second, harder search of 55 random layers found a packing over 0.1 eV lower for 3 of them, by up to 0.3 eV (16%). It moved their changes of work function, which depend strongly on the packing, by about 0.14 eV (12%) on average, and by up to 1.6 eV."], "members": [{"member": "R = butyl", "rev-vdW-DF2": -2.84, "r²SCAN+rVV10": -3.13, "optB88-vdW": -3.06, "BEEF-vdW": -2.44}, {"member": "R = octyl", "rev-vdW-DF2": -3.16, "r²SCAN+rVV10": -3.46, "optB88-vdW": -3.53, "BEEF-vdW": -2.66}, {"member": "R = octadecyl", "rev-vdW-DF2": -3.96, "r²SCAN+rVV10": -4.29, "optB88-vdW": -4.7, "BEEF-vdW": -3.21}], "agreement": {"margin": 0.1, "all methods": {"on_each_member's_sign": {"agree": 3, "disagree": 0}, "on_each_pair's_order": {"agree": 3, "disagree": 0}}, "r²SCAN+rVV10 against rev-vdW-DF2": {"on_each_member's_sign": {"agree": 3, "disagree": 0}, "on_each_pair's_order": {"agree": 3, "disagree": 0}, "mean_difference": -0.307, "mean_absolute_difference_as_percent_of_the_mean_size": 9.2, "mean_absolute_difference_in_changes_between_members_as_percent_of_their_mean_size": 3.6}, "optB88-vdW against rev-vdW-DF2": {"on_each_member's_sign": {"agree": 3, "disagree": 0}, "on_each_pair's_order": {"agree": 3, "disagree": 0}, "mean_difference": -0.443, "mean_absolute_difference_as_percent_of_the_mean_size": 13.4, "mean_absolute_difference_in_changes_between_members_as_percent_of_their_mean_size": 46.4}, "BEEF-vdW against rev-vdW-DF2": {"on_each_member's_sign": {"agree": 3, "disagree": 0}, "on_each_pair's_order": {"agree": 3, "disagree": 0}, "mean_difference": 0.55, "mean_absolute_difference_as_percent_of_the_mean_size": 16.6, "mean_absolute_difference_in_changes_between_members_as_percent_of_their_mean_size": 31.3}}}, {"quantity": "the change of work function, in eV", "methods_and_checks": ["Plane-wave PAW DFT in VASP 6.6.1, at 0 K with no vibrations. rev-vdW-DF2 relaxed the structures, and r²SCAN+rVV10, optB88-vdW and BEEF-vdW are single points on those. These calculations missed our marks against measured monolayers, as their changes of work function are off by 69 to 87%, mostly too negative, and their energies are unchecked. A second, harder search of 55 random layers found a packing over 0.1 eV lower for 3 of them, by up to 0.3 eV (16%). It moved their changes of work function, which depend strongly on the packing, by about 0.14 eV (12%) on average, and by up to 1.6 eV."], "members": [{"member": "R = butyl", "rev-vdW-DF2": -0.86, "r²SCAN+rVV10": -0.63, "optB88-vdW": -0.79, "BEEF-vdW": -0.7}, {"member": "R = octyl", "rev-vdW-DF2": -0.84, "r²SCAN+rVV10": -0.63, "optB88-vdW": -0.77, "BEEF-vdW": -0.68}, {"member": "R = octadecyl", "rev-vdW-DF2": -0.84, "r²SCAN+rVV10": -0.63, "optB88-vdW": -0.77, "BEEF-vdW": -0.68}], "agreement": {"margin": 0.3, "all methods": {"on_each_member's_sign": {"agree": 3, "disagree": 0}, "on_each_pair's_order": {"agree": 0, "disagree": 0, "too_close_to_tell": 3}}, "r²SCAN+rVV10 against rev-vdW-DF2": {"on_each_member's_sign": {"agree": 3, "disagree": 0}, "on_each_pair's_order": {"agree": 0, "disagree": 0, "too_close_to_tell": 3}, "mean_difference": 0.217, "mean_absolute_difference_as_percent_of_the_mean_size": 25.6, "mean_absolute_difference_in_changes_between_members_as_percent_of_their_mean_size": null}, "optB88-vdW against rev-vdW-DF2": {"on_each_member's_sign": {"agree": 3, "disagree": 0}, "on_each_pair's_order": {"agree": 0, "disagree": 0, "too_close_to_tell": 3}, "mean_difference": 0.07, "mean_absolute_difference_as_percent_of_the_mean_size": 8.3, "mean_absolute_difference_in_changes_between_members_as_percent_of_their_mean_size": null}, "BEEF-vdW against rev-vdW-DF2": {"on_each_member's_sign": {"agree": 3, "disagree": 0}, "on_each_pair's_order": {"agree": 0, "disagree": 0, "too_close_to_tell": 3}, "mean_difference": 0.16, "mean_absolute_difference_as_percent_of_the_mean_size": 18.9, "mean_absolute_difference_in_changes_between_members_as_percent_of_their_mean_size": null}}}]}